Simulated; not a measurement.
{"formula": "Zn7O2(AsO6)(AsO4)", "space_group": "Imma", "property": "band gap", "method": {"name": "HSE06, without phonons or spin–orbit coupling, but for the values that name the coupling", "program": "dft", "known_error": "In our tests on 31 oxides and halides of Zn, Cd, Ga, In, Ge, Sn or Sb, HSE06's gap was nearly always narrower than the measured one, by 0.55 eV on average."}, "notes": ["Coordinates of k are in the reciprocal axes of the conventional cell."], "structure": {"cell": {"a": 5.835, "b": 18.117, "c": 8.478}, "sites": [["Zn", "4c", 0.25, 0.25, 0.25], ["Zn", "8g", 0.25, 0.0905, 0.25], ["Zn", "8h", 0, 0.0709, 0.6319], ["Zn", "8h", 0, 0.1638, 0.9791], ["As", "4a", 0, 0, 0], ["As", "4e", 0, 0.25, 0.6234], ["O", "8h", 0, 0.0086, 0.2166], ["O", "8h", 0, 0.17, 0.2206], ["O", "8h", 0, 0.1724, 0.7352], ["O", "8i", 0.2404, 0.25, 0.5102], ["O", "16j", 0.2211, 0.0736, 0.9955]], "relaxed_in": "r²SCAN", "starting_structure": "a guess, made by putting other elements into another crystal's structure, and relaxing or resizing it with learned potentials"}, "values": {"band_gap_eV": 2.66, "gap_type": "indirect, but nearly direct", "valence_top_at": "zone-boundary point k = (0, 1, 0)", "conduction_bottom_at": "Γ", "least_direct_gap_eV": 2.67, "least_direct_gap_at": "Γ", "band_gap_with_spin_orbit_eV": 2.66}, "ground_state": {"method": "r²SCAN", "program": "dft", "energy_above_hull_meV_per_atom": 0, "band_gap_eV": 1.39, "magnetic_order": "none"}, "notes_on_the_results": {"notes": ["Spin–orbit coupling doesn't change the gap in r²SCAN on this structure, and so is taken not to change HSE06's."]}, "run_times": {"this_property": ["HSE06 single point with band energies (42 atoms, 48 k-points, bands at 1 k-point): 38 s on 32 vCPUs (AMD EPYC).", "r²SCAN+SOC single point with band energies (42 atoms, 24 k-points, with a search for the band edges over many further k-points): 41 s on 16 vCPUs (AMD EPYC).", "Together these used 31 vCPU-minutes.", "Of these, the runs added for a study of the band edges with spin–orbit coupling (methods run: r²SCAN+SOC) used 11 vCPU-minutes.", "A calculation may also rest on runs that weren't added for it."]}}